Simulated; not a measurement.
{"formula": "CsRbCu2S2", "space_group": "P2_1/m", "property": "band gap", "method": {"name": "HSE06, without phonons or spin–orbit coupling, but for the values that name the coupling", "program": "dft", "known_error": "In our tests on 80 compounds of Cu or Ag, HSE06 missed the measured gap by 0.35 eV on average, and was usually too narrow."}, "structure": {"cell": {"a": 7.722, "b": 4.983, "c": 10.162, "beta": 108.86}, "sites": [["Cs", "2e", 0.2076, 0.25, 0.428], ["Rb", "2e", 0.1976, 0.25, 0.925], ["Cu", "4f", 0.496, 0.5001, 0.2364], ["S", "2e", 0.7347, 0.25, 0.2972], ["S", "2e", 0.7429, 0.25, 0.8208]], "relaxed_in": "r²SCAN+rVV10", "starting_structure": "a guess, made by putting other elements into another crystal's structure, and relaxing or resizing it with learned potentials"}, "values": {"band_gap_eV": 2.65, "gap_type": "direct", "valence_top_at": "Γ", "conduction_bottom_at": "Γ", "least_direct_gap_eV": 2.65, "band_gap_with_spin_orbit_eV": 2.64}, "ground_state": {"method": "r²SCAN+rVV10", "program": "dft", "energy_above_hull_meV_per_atom": 1, "band_gap_eV": 1.72, "magnetic_order": "none"}, "notes_on_the_results": {"notes": ["The gap with spin–orbit coupling is HSE06's, less the 0.01 eV that the coupling takes from the gap in r²SCAN on this structure."]}, "run_times": {"this_property": ["HSE06 single point with band energies (12 atoms, 45 k-points, bands at 5 k-points): 60 s on 16 vCPUs (Intel Xeon).", "r²SCAN single point, 2 runs (12 atoms): 15 s (32 k-points) and 33 s (120 k-points) on 4 vCPUs (Intel Xeon).", "r²SCAN single point with band energies (12 atoms, 32 k-points, bands at 80 k-points): 7 s on 16 vCPUs (AMD EPYC).", "r²SCAN single point with band energies (12 atoms, 32 k-points, bands at 21 k-points): 24 s on 4 vCPUs (Intel Xeon).", "r²SCAN+SOC single point with band energies (12 atoms, 32 k-points, with a search for the band edges over many further k-points): 18 s on 16 vCPUs (Intel Xeon).", "Together these used 27 vCPU-minutes.", "Of these, the runs added for a study of the band edges with spin–orbit coupling (methods run: r²SCAN, r²SCAN+SOC) used 11 vCPU-minutes.", "A calculation may also rest on runs that weren't added for it."]}}